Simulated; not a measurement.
{"formula": "Y6Si5", "space_group": "Ibam", "property": "Bader charges", "method": {"name": "r²SCAN, with Bader's analysis of the density", "program": "our DFT code", "known_error": "In our tests on over 100 crystals, our DFT code's and VASP's mean charges of an element differed by 0.01 e in the median, and by about 0.3 e at most, in perchlorates, where our DFT code's match a calculation with all the electrons."}, "notes": ["Sites are numbered by element in the order of the structure's list, and are given only where an element's atoms differ by 0.05 e or more.", "A Bader charge is not an oxidation state: in a salt it's usually smaller, and in an alloy it also counts how the atoms share the space.", "Our own script averages the atoms' charges, and gives any maximum of the density on a bond between two like atoms of a non-metal or metalloid to those atoms.", "Electrons between the atoms, as in an electride, count as an atom's unless the density has a maximum there."], "structure": {"cell": {"a": 8.696, "b": 19.178, "c": 6.286}, "sites": [["Y", "8g", 0, 0.3022, 0.25], ["Y", "8j", 0.1154, 0.1367, 0], ["Y", "8j", 0.2273, 0.4458, 0], ["Si", "4a", 0, 0, 0.25], ["Si", "8j", 0.0942, 0.5807, 0], ["Si", "8j", 0.1935, 0.7978, 0]], "relaxed_in": "r²SCAN", "starting_structure": "a guess, made by putting other elements into a known structure and scaling its cell"}, "values": {"mean_charges_e": {"Y": 1.59, "Si": -1.91}, "charges_of_unlike_sites_e": {"Y1": 1.54, "Y2": 1.61, "Y3": 1.63, "Si1": -1.76, "Si2": -1.78, "Si3": -2.12}, "mean_basin_volumes_Å3": {"Y": 16.6, "Si": 32.5}}, "ground_state": {"method": "r²SCAN", "program": "our DFT code", "energy_above_hull_meV_per_atom": 116, "magnetic_order": "none"}, "run_times": {"this_property": ["Our DFT code, r²SCAN single point with Bader charges (22 atoms, 200 k-points): 15 s on 16 vCPUs (AMD EPYC)."]}}